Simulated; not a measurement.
{"property": "local vibrational modes of a defect", "host": "rutile GeO₂", "formula": "GeO2", "defect": "Ga on a site of Ge paired with an interstitial H", "symbol": "Ga_Ge–H_i", "charge": "0", "space_group_of_the_host": "P4_2/mnm", "series": ["Local modes of an interstitial H paired with another defect, in rutile GeO₂", "Local modes of Ga_Ge–H_i in rutile GeO₂, by charge", "Local modes of Ga_Ge–H_i(0) across hosts"], "method": "Every value is calculated by DFT, and not measured, in the plane-wave PAW program VASP 6.6.1, and is in the meta-GGA r²SCAN unless it's under another method's name. The cell has 84 sites, on the lattice of r²SCAN in our DFT code, with one mean-value k-point, a cutoff of 500 eV and the PAW files Ga_d_GW, Ge_d, H_GW and O_GW_new. Each run began with a rough one in PBEsol. The form and spin that it starts from were the lowest at this charge in HSE06, in a search of many sites, shapes and spins in our DFT code, on an earlier build, in which this charge is stable for some Fermi levels. That leaves out states whose carrier spreads into the host's bands. Such a search misses a lower form in about 4% of cases. r²SCAN relaxed that start, and moved the light atom (H#1) by ±0.02 Å along three axes. The other force constants began as the perfect supercell's in r²SCAN, with guessed springs for new bonds. Those that a local mode needs were then calculated, by further moves along it, until at least 95% of it lay along calculated moves. That analysis is by our own code. To compare methods, the screened hybrid HSE06 and the GGAs PBEsol and RPBE were each set to relax the defect in that cell, and to move it there along the highest of those modes, up to three (only the highest of a degenerate set), allowing for a small change in their shape. As a check, r²SCAN did the same in a larger cell, of 144 sites. All keep that one lattice. Each method's own would change its values. A stretch's anharmonic levels solve Schrödinger's equation on r²SCAN's curve along that mode alone. That leaves out its coupling to bends, rotation and the neighbours' own motion, which matters most for H between two atoms or in a strong hydrogen bond. There is no dispersion term, spin–orbit coupling, temperature or zero-point expansion of the lattice.", "lab_check": "For modes of H, r²SCAN passed a check against 43 measured lines, mostly stretches, in Si, Ge, III–V and II–VI compounds and oxides. Taking the anharmonic fundamental where one is given, it was 3.3% off on average and 12% at worst, and its changes between defects in one host were 15% off, with the right sign in all 61 that were over 3%. Ten of those stretches have only a harmonic value, which was 5% too high on average. With the same anharmonic shifts, HSE06 was about 4% off (mostly too high), PBEsol 6% (mostly too low) and RPBE 3%. Over both H and heavier atoms, 45 isotope shifts were 4.6% off. Most of the measured lines were read in abstracts, reviews and tables, and no mode in a gap of the host's bands was among them.", "known_error": "In 95 defects in oxides, nitrides and other crystals with wide gaps, a cell of about twice this size changed local modes by 0.5% on average and 2.6% at most, but for one that relaxed otherwise. A 2×2×2 k-mesh changed those of about 120 defects by 0.2% on average and 3% at most. Harder PAW files at 950 eV changed 115 defects' modes by 0.5% on average and 7% at most. Moving every atom changed three defects' by at most 0.2%. A mode near a band's edge can count as local in one cell and not in another, and one can be missed if it's weakly localised, above all in a gap, or if it lies mostly on a displaced neighbour. Under 1,000 cm⁻¹ HSE06's values, which come from its forces, are now and then rough. ", "definitions": "A local mode here lies outside the perfect crystal's phonon bands (over 1% above their top, or in a gap and 2.5% clear of them), and has at least 30% of its kinetic energy on the light atoms and their neighbours. The defect's other atoms may have modes of their own, which are given apart, and only where they were calculated and lie over 2% above the bands. The point group is that of the atoms within about 3 Å of the defect, to 0.05 Å. Modes that it makes degenerate are given as one, at their mean, since the cell's shape and its k-points can split them, and can lower the point group too. Wavenumbers are harmonic unless they're called anharmonic, and are for each element's commonest isotope. Whether a mode shows in infrared absorption or Raman scattering isn't calculated. A light atom's force constants and own wavenumbers are with every other atom held, along its three principal axes, and aren't lines of a spectrum. Its quartiles are those of the wavenumbers among which its kinetic energy along that axis is shared once all atoms move. Inside the host's bands these are rough, since they rest mostly on the perfect crystal's force constants, and are no sharp lines. A small v is a vacancy.", "notes": ["The perfect host's force constants were calculated with the PAW file Ge_d_GW in place of Ge_d."], "structure_in_r²SCAN": {"shape": "One Ga lies on a 6-fold site of Ge, with 6 O at 1.88 to 2.06 Å and 1 H at 2.39 Å. One H lies between the sites, with 1 O at 0.98 Å. Those two atoms are 2.39 Å apart.", "point_group": "C1", "atoms_Å": {"H#1": "0.000 0.000 0.000", "O#2": "-0.633 -0.753 0.034", "Ga#3": "0.186 -1.855 -1.503", "O#4": "0.941 1.710 -0.013"}, "largest_force_left_eV/Å": 0.004}, "electrons_in_r²SCAN": {"net_spin_μB": 0, "least_gap_within_one_spin_at_the_k_point_eV": 3.62, "energies_of_other_net_spins_above_it_unrelaxed_eV": {"2 μB": 3.6}}, "top_of_the_host's_phonon_bands_in_r²SCAN": "864 cm⁻¹, from the force constants of a perfect cell of 144 sites. Those lack the long-range field of the longest longitudinal optical waves, which may lie higher, or in a gap. Without that field a gap among the optical bands can also close, and a mode in it then isn't listed.", "local_modes": [{"r²SCAN_wavenumber_cm⁻¹": 3383, "degeneracy": 1, "lies": "292% above the host's phonon bands", "motion": "It mainly stretches O#2–H#1.", "shares_of_its_kinetic_energy": {"H#1": 0.94, "O#2": 0.06}, "moves_for_a_longest_of_1": {"H#1": "0.67 0.74 -0.03", "O#2": "-0.04 -0.05 0.00"}, "changes_of_bonds_with_those_moves": {"H#1–O#2": 1.06}, "direction_of_H#1's_move": "88° from the c axis", "isotopes_in_r²SCAN": [{"change": "D in place of H at H#1", "wavenumber_cm⁻¹": 2463, "shift_cm⁻¹": -920.8, "ratio_of_H's_to_D's": 1.374}, {"change": "¹⁸O in place of ¹⁶O at O#2", "wavenumber_cm⁻¹": 3373, "shift_cm⁻¹": -10.9}], "anharmonic_in_r²SCAN": {"fundamental_cm⁻¹": 3144, "change_from_the_harmonic_%": -7.1, "first_overtone_cm⁻¹": 6022, "fundamental_with_D_cm⁻¹": 2338, "ratio_of_H's_to_D's": 1.345, "change_in_O#2–H#1_in_Å_and_energy_in_eV": ["-0.261 2.877", "-0.130 0.481", "0.000 0.000", "0.130 0.245", "0.261 0.713", "0.391 1.169", "0.522 1.514"], "notes": ["Of the terms that are left out, the neighbours' giving way to its mean pull would by itself lower it by roughly 3%."]}, "by_method_cm⁻¹": {"r²SCAN": 3383, "HSE06": 3470, "PBEsol": 3091, "RPBE": 3239, "r²SCAN in the larger cell": 3393}, "methods'_range_as_%_of_their_mean": 11.5}, {"r²SCAN_wavenumber_cm⁻¹": 1274, "degeneracy": 1, "lies": "48% above the host's phonon bands", "motion": "H#1 moves across its bond to O#2: a bend, or wag.", "shares_of_its_kinetic_energy": {"H#1": 0.96, "O#2": 0.03}, "moves_for_a_longest_of_1": {"H#1": "-0.75 0.65 -0.13"}, "direction_of_H#1's_move": "82° from the c axis", "isotopes_in_r²SCAN": [{"change": "D in place of H at H#1", "wavenumber_cm⁻¹": 928, "shift_cm⁻¹": -345.9, "ratio_of_H's_to_D's": 1.373}, {"change": "¹⁸O in place of ¹⁶O at O#2", "wavenumber_cm⁻¹": 1272, "shift_cm⁻¹": -1.9}], "by_method_cm⁻¹": {"r²SCAN": 1274, "HSE06": 1269, "PBEsol": 1246, "RPBE": 1259, "r²SCAN in the larger cell": 1278}, "methods'_range_as_%_of_their_mean": 2.2}, {"r²SCAN_wavenumber_cm⁻¹": 876, "degeneracy": 1, "lies": "1% above the host's phonon bands, but so near them that the longest longitudinal optical waves, which the cell lacks, may reach it", "motion": "H#1 moves across its bond to O#2: a bend, or wag.", "shares_of_its_kinetic_energy": {"H#1": 0.74, "O#2": 0.09}, "moves_for_a_longest_of_1": {"H#1": "-0.09 0.11 0.99", "O#2": "-0.01 -0.01 -0.09"}, "direction_of_H#1's_move": "8° from the c axis", "isotopes_in_r²SCAN": [{"change": "D in place of H at H#1", "no_value": "It then mixes with other modes, or no longer counts as local."}, {"change": "¹⁸O in place of ¹⁶O at O#2", "no_value": "It then mixes with other modes, or no longer counts as local."}], "by_method_cm⁻¹": {"r²SCAN": 876, "HSE06": 881, "PBEsol": 869, "RPBE": 881, "r²SCAN in the larger cell": 879}, "methods'_range_as_%_of_their_mean": 1.3}], "light_atoms_in_r²SCAN": [{"atom": "H#1", "neighbours_Å": {"O#2": 0.984}, "nearest_N_O_or_F_that_it_faces": "O#4, at 1.95 Å from it and 2.92 Å from O#2, with an angle of 169° at the H", "principal_axes": [{"axis": "-0.67 -0.74 0.03", "force_constant_eV/Å²": 40.0, "own_wavenumber_cm⁻¹": 3285, "quartiles_cm⁻¹": [3380, 3380, 3380]}, {"axis": "-0.74 0.66 -0.13", "force_constant_eV/Å²": 5.81, "own_wavenumber_cm⁻¹": 1253, "quartiles_cm⁻¹": [1270, 1270, 1270]}, {"axis": "-0.08 0.11 0.99", "force_constant_eV/Å²": 2.48, "own_wavenumber_cm⁻¹": 818, "quartiles_cm⁻¹": [850, 880, 880]}], "harmonic_zero_point_energy_saved_by_D_meV": 95}], "bonds_by_method_Å": {"H#1–O#2": {"r²SCAN": 0.984, "HSE06": 0.98, "PBEsol": 1.008, "RPBE": 0.993, "r²SCAN in the larger cell": 0.984}, "H#1···O#4": {"r²SCAN": 1.952, "HSE06": 1.962, "PBEsol": 1.862, "RPBE": 1.885, "r²SCAN in the larger cell": 1.964}}, "host_crystal": {"primitive_cell_Å": ["0.0000 0.0000 2.8701", "4.4116 0.0000 0.0000", "0.0000 4.4116 0.0000"], "supercell_matrices": {"84 sites": [[3, -1, 0], [0, -2, -1], [-1, 1, -2]]}}, "run_times": ["r²SCAN relaxation, force constants and local modes, in VASP, in the small cell (85 atoms): 3,378 s on 16 vCPUs (Intel Xeon).", "HSE06 relaxation and displacements, in VASP, in the small cell (85 atoms): 3,761 s on 32 vCPUs (AMD EPYC).", "PBEsol relaxation and displacements, in VASP, in the small cell (85 atoms): 717 s on 16 vCPUs (AMD EPYC).", "RPBE relaxation and displacements, in VASP, in the small cell (85 atoms): 387 s on 16 vCPUs (AMD EPYC).", "r²SCAN relaxation and displacements, in VASP, in the main cell (145 atoms): 2,691 s on 16 vCPUs (AMD EPYC).", "r²SCAN single point at another spin, in VASP, in the small cell (85 atoms): 216 s on 16 vCPUs (AMD EPYC)."]}